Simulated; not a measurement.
{"property": "cleavage with guests", "host": "Ru", "host_structure": "hcp", "plane": "(0 0 0 1)", "guest": "Cu on Ru sites", "coverage": "1.75 per nm², which is 1 in 9 of the plane's own cells", "series": ["The cleavage of hcp Ru on (0 0 0 1), with guests on Ru sites, 1 in 9 cells", "The cleavage of hcp Ru on (0 0 0 1), with Cu on Ru sites"], "definition": "The guests lie in an ordered sheet at the cut. The work of separation is the energy to part the crystal at a cut, per unit area, and so is the sum of the two new faces' energies. The rigid one moves the two sides apart with no atom relaxed, and the traction is its slope with the opening. The relaxed work's change for each guest is the guest's energy on the new face less that in the crystal, which is the segregation energy in Rice and Wang's theory of embrittlement. A negative one weakens the crystal. The number of guests is fixed, as in a fast fracture, and every cell is neutral. The relaxed work takes them from their lowest form in the crystal to their lowest on a face, and the rigid one parts the crystal as it has relaxed around them. The rigid values are those of one cut. The cut one layer further along, or one that leaves the guests on the other half, can be weaker. Other defects of the same atoms in the crystal, such as an interstitial guest beside a vacancy, weren't searched, and may be lower. The z axis is the plane's normal, so a slab's upper face is (0 0 0 1).", "method": "r²SCAN in VASP 6.6.1 (a patched build), on 72 sites that are 17.0 Å thick, in a cell of 8.11 × 8.11 Å at 60°, with about 12.5 Å of vacuum once they're apart. The learned potential PET-MAD ranked the plane's cuts, of which r²SCAN's lowest was taken, and searched the clean faces for a reconstruction in this cell. It then relaxed the guest from the faces' outermost Ru sites, and from each sort of Ru site in the crystal, in 22 relaxations. r²SCAN relaxed the lowest forms, and every value and structure here is DFT's. In the crystal the plane's lattice and the cell's lean were held, and its height relaxed on the coarser mesh, so the traction at no opening isn't quite zero. The guest was given no moment of its own in its relaxations. In the guest's relaxations, the host's own atoms were given moments only on a face whose clean form has some. Proposed forms in which a layer peels off, or a whole dense plane of a clean face slides onto other sites, were left out, since in a metastable crystal they begin another phase. The slab's middle, with 18 of its atoms, was held as in the crystal. The rest was relaxed on 12 k-points, and the energy is on 36 k-points, with Methfessel–Paxton smearing of 0.16 eV and, where its faces differ, a dipole correction. A relaxation had that only if the slab has a gap and its two vacuum levels differ by over 1 eV. The closed cell has the same points in the plane, and its cut was opened by lengthening its third vector, with fewer points along that as it opens, which can move the curve's tail by up to 3% of the work. All values are from plane waves to 600 eV and the PAW datasets Ru_sv_GW and Cu_GW. Stresses were corrected for the basis's Pulay stress. Moments, parallel on each face, were tried on any d elements among the atoms that lose bonds. A magnetic state is given if it's over 4 meV lower, so where moments are just setting in, a traction can be too high by a few per cent of the peak. PBEsol, RPBE and r²SCAN+rVV10 repeated the key energies, and the traction at r²SCAN's peak, as single points on its structures, strained to their own lattices, but for r²SCAN+rVV10, which is on r²SCAN's. The other functionals had the starting moments of r²SCAN's magnetic states, and tried no others. Bader's charges are from critic2. Neighbours are listed out to 3.22 Å, or to 1.22 times the nearest one's distance if that is more, and gaps are those on the k-mesh. There is no spin–orbit coupling, zero-point motion or temperature.", "known_errors": "On the cases calculated so far, the main method missed its check against published measurements, most of them taken from abstracts or at second hand: against solutes' measured enthalpies of segregation to elements' surfaces, the sign was right in 63 of 69. The size was off by 85% (0.33 eV) at the median of 30, and typically 1.7 times the measured one, and the order was right in 87% of the pairs whose measurements differ by over 30%. In a few tests, a finer k-mesh, a thicker slab or single points in a second code, our DFT code, moved a guest's change in the relaxed work by about 0.01 eV, or under 1% of its cell's work. A harder search of 9 random cases moved none by over 0.01 eV. Those forms are included, but a face, or a guest on a site, may have a lower one too. The changes in the rigid work and the traction depend far more on the guest's form, and on how it lies to the cut: with N in AlN, two equally low forms give the first as 0.0 and −1.0 eV. ", "change_in_the_relaxed_work_eV_per_guest": {"r2SCAN": -0.84, "PBEsol": -0.87, "RPBE": -0.86, "r2SCAN+rVV10": -0.9}, "agreement_on_that_change": "The methods agree on the sign. They span 0.06 eV, or 7% of their mean size.", "change_in_the_relaxed_work_percent": {"r2SCAN": -4.1, "PBEsol": -4.1, "RPBE": -4.9, "r2SCAN+rVV10": -3.9}, "change_in_the_rigid_work_eV_per_guest": {"r2SCAN": -0.81, "PBEsol": -0.84, "RPBE": -0.82, "r2SCAN+rVV10": -0.86}, "change_in_the_peak_traction_percent": {"r2SCAN": -2.5, "PBEsol": -2.6, "RPBE": -3.2, "r2SCAN+rVV10": -2.5}, "agreement_on_the_traction's_change": "The methods agree on the sign. They span 0.7 percentage points, or 26% of their mean size.", "relaxed_work_of_separation_J_per_m2": {"with_guests": {"r2SCAN": 5.47, "PBEsol": 5.84, "RPBE": 4.6, "r2SCAN+rVV10": 6.25}, "clean": {"r2SCAN": 5.7, "PBEsol": 6.09, "RPBE": 4.84, "r2SCAN+rVV10": 6.5}}, "peak_traction_GPa": {"with_guests": {"r2SCAN": 38.5, "PBEsol": 41.0, "RPBE": 33.7, "r2SCAN+rVV10": 40.9}, "clean": {"r2SCAN": 39.5, "PBEsol": 42.1, "RPBE": 34.8, "r2SCAN+rVV10": 41.9}}, "cut": {"bonds_broken_in_the_cell": "27 Ru–Ru of 2.64 Å", "outermost_atoms": "9 Ru on both faces", "gap_between_its_atomic_planes_ang": 2.13}, "perfect_crystal_r2SCAN": {"space_group": "P6_3/mmc (194)", "conventional_cell_to_which_the_indices_refer": {"a_ang": 2.704, "c_ang": 4.26, "gamma": 120.0}, "atoms": [{"element": "Ru", "neighbours_ang": "6 Ru at 2.641, 6 Ru at 2.704", "bader_charge_e": 0.0}]}, "guest_in_the_crystal_r2SCAN": {"distance_from_the_cut's_middle_ang": 1.07, "neighbours_ang": "6 Ru at 2.650, 6 Ru at 2.726", "bader_charge_e": 0.04, "expansion_along_the_normal_on_the_coarser_mesh_ang": 0.01, "that_on_the_finer_mesh_estimated_from_its_remaining_stress_ang": -0.01, "starts_on_the_coarser_mesh": [{"start": "one of the search's", "ended": "as the one given"}], "structure": {"cell_ang": [[8.113, 0.0, 0.0], [4.056, 7.026, 0.0], [0.0, 0.0, 17.056]], "atoms_ang": ["Ru -1.352 -0.773 1.082", "Ru -1.352 0.781 3.192", "Ru -1.352 -0.782 5.326", "Ru -1.352 0.781 7.462", "Ru -1.352 -0.782 9.598", "Ru -1.352 0.781 11.732", "Ru -1.352 -0.773 13.843", "Ru -0.007 1.557 1.082", "Ru 0.004 3.122 3.198", "Ru 0.001 1.562 5.326", "Ru 0.000 3.120 7.462", "Ru 0.001 1.562 9.598", "Ru 0.004 3.122 11.726", "Ru -0.007 1.557 13.843", "Ru 0.010 3.142 15.990", "Ru 1.352 3.903 1.067", "Ru 1.355 5.461 3.198", "Ru 1.350 3.904 5.331", "Ru 1.354 5.466 7.462", "Ru 1.350 3.904 9.593", "Ru 1.355 5.461 11.726", "Ru 1.352 3.903 13.857", "Ru 1.340 5.446 15.990", "Ru 1.351 -0.780 1.067", "Ru 1.354 0.784 3.198", "Ru 1.354 -0.782 5.321", "Ru 1.350 0.782 7.462", "Ru 1.354 -0.782 9.603", "Ru 1.354 0.784 11.726", "Ru 1.351 -0.780 13.857", "Ru 1.374 0.780 15.990", "Ru 2.704 1.561 1.067", "Ru 2.704 3.123 3.193", "Ru 2.704 1.559 5.331", "Ru 2.704 3.123 7.462", "Ru 2.704 1.559 9.593", "Ru 2.704 3.123 11.731", "Ru 2.704 1.561 13.857", "Ru 2.704 3.123 15.990", "Ru 4.057 3.903 1.067", "Ru 4.054 5.461 3.198", "Ru 4.059 3.904 5.331", "Ru 4.054 5.466 7.462", "Ru 4.059 3.904 9.593", "Ru 4.054 5.461 11.726", "Ru 4.057 3.903 13.857", "Ru 4.068 5.446 15.990", "Ru 4.057 -0.780 1.067", "Ru 4.055 0.784 3.198", "Ru 4.054 -0.782 5.321", "Ru 4.058 0.782 7.462", "Ru 4.054 -0.782 9.603", "Ru 4.055 0.784 11.726", "Ru 4.057 -0.780 13.857", "Ru 4.034 0.780 15.990", "Ru 5.415 1.557 1.082", "Ru 5.404 3.122 3.198", "Ru 5.407 1.562 5.326", "Ru 5.408 3.120 7.462", "Ru 5.407 1.562 9.598", "Ru 5.404 3.122 11.726", "Ru 5.415 1.557 13.843", "Ru 5.398 3.142 15.990", "Ru 6.760 3.902 1.067", "Ru 6.760 5.464 3.188", "Ru 6.760 3.905 5.321", "Ru 6.760 5.464 7.462", "Ru 6.760 3.905 9.603", "Ru 6.760 5.464 11.736", "Ru 6.760 3.902 13.857", "Ru 6.760 5.464 15.990", "Cu -1.352 0.781 15.990"]}}, "guest_on_a_face_r2SCAN": {"face": "upper", "height_over_the_host's_outermost_atom_ang": 0.08, "neighbours_ang": "3 Ru at 2.657, 6 Ru at 2.753", "bader_charge_e": -0.01, "work_function_eV": {"upper_face": 4.98, "lower_face": 5.0}, "starts_on_the_coarser_mesh": [{"start": "one of the search's", "ended": "as the one given"}], "structure": {"cell_ang": [[8.113, 0.0, 0.0], [4.056, 7.026, 0.0], [0.0, 0.0, 27.4]], "atoms_ang": ["Ru -1.351 -0.782 6.308", "Ru -1.351 0.780 8.367", "Ru -1.351 -0.784 10.486", "Ru -1.351 0.780 12.641", "Ru -1.351 -0.781 14.771", "Ru -1.351 0.780 16.915", "Ru -1.351 -0.764 19.022", "Ru 0.002 1.562 6.308", "Ru 0.000 3.123 8.358", "Ru 0.004 1.563 10.486", "Ru 0.001 3.122 12.641", "Ru 0.001 1.561 14.771", "Ru 0.004 3.123 16.906", "Ru -0.014 1.552 19.022", "Ru 0.026 3.162 21.092", "Ru 1.355 3.902 6.312", "Ru 1.352 5.465 8.358", "Ru 1.351 3.904 10.498", "Ru 1.353 5.464 12.641", "Ru 1.353 3.903 14.771", "Ru 1.354 5.462 16.906", "Ru 1.351 3.905 19.053", "Ru 1.331 5.423 21.092", "Ru 1.351 -0.780 6.310", "Ru 1.354 0.779 8.358", "Ru 1.354 -0.781 10.497", "Ru 1.353 0.780 12.641", "Ru 1.353 -0.781 14.771", "Ru 1.355 0.782 16.906", "Ru 1.348 -0.778 19.044", "Ru 1.401 0.782 21.092", "Ru 2.705 1.563 6.312", "Ru 2.705 3.122 8.357", "Ru 2.705 1.559 10.498", "Ru 2.705 3.122 12.641", "Ru 2.705 1.561 14.771", "Ru 2.705 3.122 16.921", "Ru 2.705 1.558 19.053", "Ru 2.705 3.122 21.086", "Ru 4.056 3.902 6.312", "Ru 4.059 5.465 8.358", "Ru 4.059 3.904 10.498", "Ru 4.058 5.464 12.641", "Ru 4.058 3.903 14.771", "Ru 4.056 5.462 16.906", "Ru 4.060 3.905 19.053", "Ru 4.080 5.423 21.092", "Ru 4.060 -0.780 6.310", "Ru 4.057 0.779 8.358", "Ru 4.057 -0.781 10.497", "Ru 4.058 0.780 12.641", "Ru 4.058 -0.781 14.771", "Ru 4.056 0.782 16.906", "Ru 4.063 -0.778 19.044", "Ru 4.010 0.782 21.092", "Ru 5.409 1.562 6.308", "Ru 5.411 3.123 8.358", "Ru 5.407 1.563 10.486", "Ru 5.410 3.122 12.641", "Ru 5.410 1.561 14.771", "Ru 5.407 3.123 16.906", "Ru 5.425 1.552 19.022", "Ru 5.385 3.162 21.092", "Ru 6.762 3.900 6.310", "Ru 6.762 5.464 8.357", "Ru 6.762 3.903 10.497", "Ru 6.762 5.464 12.641", "Ru 6.762 3.903 14.771", "Ru 6.762 5.464 16.920", "Ru 6.762 3.897 19.044", "Ru 6.762 5.464 21.100", "Cu -1.351 0.780 21.184"]}}, "clean_slab_r2SCAN": {"work_function_eV": 5.0, "largest_move_from_the_crystal's_sites_ang": 0.06}, "rigid_opening_with_guests_r2SCAN": {"columns": ["opening_ang", "energy_J_per_m2", "traction_GPa"], "rows": ["0 | 0.0 | 0.48", "0.25 | 0.487 | 32.2", "0.45 | 1.203 | 38.3", "0.51 | 1.432 | 38.5", "0.65 | 1.963 | 37.5", "0.9 | 2.843 | 32.8", "1.4 | 4.161 | 20.4", "2.2 | 5.184 | 7.13", "apart | 5.651 | –"]}, "rigid_opening_clean_r2SCAN": {"columns": ["opening_ang", "energy_J_per_m2", "traction_GPa"], "rows": ["0 | 0.0 | -0.06", "0.25 | 0.507 | 33.6", "0.45 | 1.249 | 39.3", "0.51 | 1.483 | 39.5", "0.65 | 2.026 | 38.6", "0.9 | 2.931 | 33.9", "1.4 | 4.303 | 21.4", "2.2 | 5.389 | 7.56", "apart | 5.878 | –"]}, "run_times": ["r²SCAN relaxation of the crystal, in VASP (2 atoms): 491 s on 16 vCPUs (AMD EPYC).", "a search of cuts and their faces on the learned potential PET-MAD (8 atoms): 147 s on 16 vCPUs (AMD EPYC).", "r²SCAN relaxation of a slab, in VASP (8 atoms): 353 s on 16 vCPUs (AMD EPYC).", "r²SCAN trial of moments, in VASP (8 atoms): 485 s on 16 vCPUs (AMD EPYC).", "r²SCAN relaxation of a slab, from a shake, in VASP (8 atoms): 817 s on 16 vCPUs (AMD EPYC).", "a search of faces in a wider cell on the learned potential PET-MAD (72 atoms): 321 s on 16 vCPUs (AMD EPYC).", "r²SCAN relaxation of a slab, in VASP, 3 runs (72 atoms): 4,692 to 9,780 s each on 32 vCPUs (AMD EPYC).", "r²SCAN trial of moments, in VASP (72 atoms): 16,305 s on 32 vCPUs (AMD EPYC).", "r²SCAN relaxation of a slab, from a shake, in VASP (72 atoms): 21,205 s on 32 vCPUs (Intel Xeon).", "a search of a guest's sites on the learned potential PET-MAD (72 atoms): 113 s on 16 vCPUs (AMD EPYC).", "r²SCAN single point of the closed cell, in VASP, 3 runs (72 atoms): 3,033 to 7,302 s each on 32 vCPUs (AMD EPYC).", "r²SCAN single point of a slab, in VASP, 4 runs (72 atoms): 10,568 to 28,146 s each on 32 vCPUs (AMD EPYC, Intel Xeon).", "r²SCAN single point of a partly opened cut, in VASP, 14 runs (72 atoms): 3,334 to 6,810 s each on 32 vCPUs (AMD EPYC, Intel Xeon).", "PBEsol relaxation of the crystal, in VASP (2 atoms): 73 s on 16 vCPUs (AMD EPYC).", "PBEsol single point of the closed cell, in VASP, 2 runs (72 atoms): 3,542 to 4,273 s each on 32 vCPUs (AMD EPYC, Intel Xeon).", "PBEsol single point of a slab, in VASP, 4 runs (72 atoms): 3,314 to 8,173 s each on 32 vCPUs (AMD EPYC, Intel Xeon).", "PBEsol single point of a partly opened cut, in VASP, 2 runs (72 atoms): 4,013 to 4,723 s each on 32 vCPUs (AMD EPYC).", "RPBE relaxation of the crystal, in VASP (2 atoms): 80 s on 16 vCPUs (AMD EPYC).", "RPBE single point of the closed cell, in VASP, 2 runs (72 atoms): 3,327 to 4,705 s each on 32 vCPUs (AMD EPYC).", "RPBE single point of a slab, in VASP, 4 runs (72 atoms): 5,054 to 8,991 s each on 32 vCPUs (AMD EPYC, Intel Xeon).", "RPBE single point of a partly opened cut, in VASP, 2 runs (72 atoms): 4,408 to 4,839 s each on 32 vCPUs (AMD EPYC).", "r²SCAN+rVV10 single point of the closed cell, in VASP, 2 runs (72 atoms): 3,480 to 3,589 s each on 32 vCPUs (AMD EPYC).", "r²SCAN+rVV10 single point of a slab, in VASP, 4 runs (72 atoms): 3,790 to 10,077 s each on 32 vCPUs (AMD EPYC, Intel Xeon).", "r²SCAN+rVV10 single point of a partly opened cut, in VASP, 2 runs (72 atoms): 4,068 to 5,326 s each on 32 vCPUs (AMD EPYC).", "r²SCAN relaxation of the crystal with its guest, in VASP (72 atoms): 13,919 s on 32 vCPUs (Intel Xeon)."]}